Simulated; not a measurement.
{"series": "Wet etching by OH⁻, with 1 further water molecule: Si–SiH₃, with OH or SiH₃ on the centre", "what_changes": "the number of SiH₃ groups on the centre", "about": "These values are gathered from the members' own records, and the series may have further members that aren't given here. A pair of members is compared in the methods that have both. The methods disagree on it if two put it in opposite orders, each by more than any stated margin, and it's otherwise too close to tell if one is within that margin. Signs are counted likewise. A percentage is null where the mean size is within the margin. Agreement between methods doesn't show that they're right.", "quantities": [{"quantity": "the free-energy barrier at 25 °C, in kJ/mol, as the largest rise from the separate reactants, their complex or an intermediate", "methods_and_checks": ["Each cluster is a free molecule, whose name gives the bond that breaks after a dash, or as atoms 1 and 2 of its SMILES, and one step's rate isn't a film's etch rate. The functionals' values are def2-TZVPD single points by PySCF 2.15.1, in SMD water unless another continuum is named, on B3LYP-D4's structures, which a learned potential proposed, and with B3LYP-D4's vibrations. Any CCSD(T) is Psi4 1.11's DLPNO, with MP2's correction to the basis limit and ωB97M-V's solvation. The separate reactants are the cluster alone, and the etchant with its waters, each at 1 mol/L but for water, which is pure. Every method's barrier is along the path whose top is the lowest found by ωB97M-V, though it may start from a minimum beside that path, and every method's highest free energy is on that same path, which needn't be the lowest by the other methods. These calculations missed their check against measurements. ωB97M-V's barriers are 13 kJ/mol (17%) off on average for molecules in water, and order 49 of 53 clearly different pairs rightly, but its differences are about as far off as the measured ones are large. Against films' etch rates it's 27 kJ/mol (30%) off for Si, Ge and their compounds, and 44 (54%) too low for metals' oxides. It orders only 24 of 35 clear pairs of films rightly, and wrongly makes nitride faster than silica in dilute HF, and Ge slower than Si in H₂O₂.", "The continuum alone hydrates a small ion too weakly, so with few waters the separate reactants lie too high, by tens of kJ/mol where there are none, and the levels above them are too low. The barrier can still be much higher, with so little water to carry a proton or hydrate the group that leaves.", "Water's own path also runs in such a bath, so a barrier above water's doesn't mean that this etchant slows the step."], "members": [{"member": "Si(OH)₃–SiH₃", "note": "Associative.", "ωB97M-V": 45.9, "PBE0-D3(BJ)": 51.0, "r²SCAN-D4": 48.2, "LC-ωPBE-D3(BJ)": 47.0, "CCSD(T)": 51.3, "ωB97M-V in C-PCM": 41.4}, {"member": "Si(SiH₃)(OH)₂–SiH₃", "note": "Associative.", "ωB97M-V": 42.4, "PBE0-D3(BJ)": 46.9, "r²SCAN-D4": 43.6, "LC-ωPBE-D3(BJ)": 41.9, "CCSD(T)": 50.1, "ωB97M-V in C-PCM": 39.5}, {"member": "Si(SiH₃)₂(OH)–SiH₃", "note": "Associative.", "ωB97M-V": 55.9, "PBE0-D3(BJ)": 63.8, "r²SCAN-D4": 62.4, "LC-ωPBE-D3(BJ)": 59.6, "CCSD(T)": 64.5, "ωB97M-V in C-PCM": 55.9}], "agreement": {"margin": 4.0, "all methods": {"on_each_member's_sign": {"agree": 3, "disagree": 0}, "on_each_pair's_order": {"agree": 2, "disagree": 0, "too_close_to_tell": 1}}, "PBE0-D3(BJ) against ωB97M-V": {"on_each_member's_sign": {"agree": 3, "disagree": 0}, "on_each_pair's_order": {"agree": 2, "disagree": 0, "too_close_to_tell": 1}, "mean_difference": 5.83, "mean_absolute_difference_as_percent_of_the_mean_size": 12.1, "mean_absolute_difference_in_changes_between_members_as_percent_of_their_mean_size": 25.2}, "r²SCAN-D4 against ωB97M-V": {"on_each_member's_sign": {"agree": 3, "disagree": 0}, "on_each_pair's_order": {"agree": 2, "disagree": 0, "too_close_to_tell": 1}, "mean_difference": 3.33, "mean_absolute_difference_as_percent_of_the_mean_size": 6.9, "mean_absolute_difference_in_changes_between_members_as_percent_of_their_mean_size": 39.3}, "LC-ωPBE-D3(BJ) against ωB97M-V": {"on_each_member's_sign": {"agree": 3, "disagree": 0}, "on_each_pair's_order": {"agree": 2, "disagree": 0, "too_close_to_tell": 1}, "mean_difference": 1.43, "mean_absolute_difference_as_percent_of_the_mean_size": 3.7, "mean_absolute_difference_in_changes_between_members_as_percent_of_their_mean_size": 31.1}, "CCSD(T) against ωB97M-V": {"on_each_member's_sign": {"agree": 3, "disagree": 0}, "on_each_pair's_order": {"agree": 2, "disagree": 0, "too_close_to_tell": 1}, "mean_difference": 7.23, "mean_absolute_difference_as_percent_of_the_mean_size": 15.0, "mean_absolute_difference_in_changes_between_members_as_percent_of_their_mean_size": 23.7}, "ωB97M-V in C-PCM against ωB97M-V": {"on_each_member's_sign": {"agree": 3, "disagree": 0}, "on_each_pair's_order": {"agree": 2, "disagree": 0, "too_close_to_tell": 1}, "mean_difference": -2.47, "mean_absolute_difference_as_percent_of_the_mean_size": 5.1, "mean_absolute_difference_in_changes_between_members_as_percent_of_their_mean_size": 33.3}}}, {"quantity": "the path's highest free energy above the separate reactants at 25 °C, in kJ/mol", "methods_and_checks": ["Each cluster is a free molecule, whose name gives the bond that breaks after a dash, or as atoms 1 and 2 of its SMILES, and one step's rate isn't a film's etch rate. The functionals' values are def2-TZVPD single points by PySCF 2.15.1, in SMD water unless another continuum is named, on B3LYP-D4's structures, which a learned potential proposed, and with B3LYP-D4's vibrations. Any CCSD(T) is Psi4 1.11's DLPNO, with MP2's correction to the basis limit and ωB97M-V's solvation. The separate reactants are the cluster alone, and the etchant with its waters, each at 1 mol/L but for water, which is pure. Every method's barrier is along the path whose top is the lowest found by ωB97M-V, though it may start from a minimum beside that path, and every method's highest free energy is on that same path, which needn't be the lowest by the other methods. These calculations missed their check against measurements. ωB97M-V's barriers are 13 kJ/mol (17%) off on average for molecules in water, and order 49 of 53 clearly different pairs rightly, but its differences are about as far off as the measured ones are large. Against films' etch rates it's 27 kJ/mol (30%) off for Si, Ge and their compounds, and 44 (54%) too low for metals' oxides. It orders only 24 of 35 clear pairs of films rightly, and wrongly makes nitride faster than silica in dilute HF, and Ge slower than Si in H₂O₂.", "The continuum alone hydrates a small ion too weakly, so with few waters the separate reactants lie too high, by tens of kJ/mol where there are none, and the levels above them are too low. The barrier can still be much higher, with so little water to carry a proton or hydrate the group that leaves.", "Water's own path also runs in such a bath, so a barrier above water's doesn't mean that this etchant slows the step."], "members": [{"member": "Si(OH)₃–SiH₃", "ωB97M-V": 15.8, "PBE0-D3(BJ)": 17.9, "r²SCAN-D4": 11.1, "LC-ωPBE-D3(BJ)": 22.3, "CCSD(T)": 19.5, "ωB97M-V in C-PCM": -1.6}, {"member": "Si(SiH₃)(OH)₂–SiH₃", "ωB97M-V": 13.7, "PBE0-D3(BJ)": 14.6, "r²SCAN-D4": 6.2, "LC-ωPBE-D3(BJ)": 18.7, "CCSD(T)": 20.2, "ωB97M-V in C-PCM": -2.9}, {"member": "Si(SiH₃)₂(OH)–SiH₃", "ωB97M-V": 19.4, "PBE0-D3(BJ)": 24.0, "r²SCAN-D4": 18.0, "LC-ωPBE-D3(BJ)": 26.3, "CCSD(T)": 24.2, "ωB97M-V in C-PCM": 5.0}], "agreement": {"margin": 4.0, "all methods": {"on_each_member's_sign": {"agree": 1, "disagree": 0, "too_close_to_tell": 2}, "on_each_pair's_order": {"agree": 0, "disagree": 0, "too_close_to_tell": 3}}, "PBE0-D3(BJ) against ωB97M-V": {"on_each_member's_sign": {"agree": 3, "disagree": 0}, "on_each_pair's_order": {"agree": 1, "disagree": 0, "too_close_to_tell": 2}, "mean_difference": 2.53, "mean_absolute_difference_as_percent_of_the_mean_size": 15.5, "mean_absolute_difference_in_changes_between_members_as_percent_of_their_mean_size": null}, "r²SCAN-D4 against ωB97M-V": {"on_each_member's_sign": {"agree": 3, "disagree": 0}, "on_each_pair's_order": {"agree": 1, "disagree": 0, "too_close_to_tell": 2}, "mean_difference": -4.53, "mean_absolute_difference_as_percent_of_the_mean_size": 27.8, "mean_absolute_difference_in_changes_between_members_as_percent_of_their_mean_size": null}, "LC-ωPBE-D3(BJ) against ωB97M-V": {"on_each_member's_sign": {"agree": 3, "disagree": 0}, "on_each_pair's_order": {"agree": 1, "disagree": 0, "too_close_to_tell": 2}, "mean_difference": 6.13, "mean_absolute_difference_as_percent_of_the_mean_size": 37.6, "mean_absolute_difference_in_changes_between_members_as_percent_of_their_mean_size": null}, "CCSD(T) against ωB97M-V": {"on_each_member's_sign": {"agree": 3, "disagree": 0}, "on_each_pair's_order": {"agree": 0, "disagree": 0, "too_close_to_tell": 3}, "mean_difference": 5.0, "mean_absolute_difference_as_percent_of_the_mean_size": 30.7, "mean_absolute_difference_in_changes_between_members_as_percent_of_their_mean_size": null}, "ωB97M-V in C-PCM against ωB97M-V": {"on_each_member's_sign": {"agree": 1, "disagree": 0, "too_close_to_tell": 2}, "on_each_pair's_order": {"agree": 1, "disagree": 0, "too_close_to_tell": 2}, "mean_difference": -16.1, "mean_absolute_difference_as_percent_of_the_mean_size": 99.0, "mean_absolute_difference_in_changes_between_members_as_percent_of_their_mean_size": null}}}]}